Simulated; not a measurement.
{"material": "R-3m NaTmS₂(0001) on I4₁/amd TbPO₄(100)", "family": "junctions of semiconductors and insulators", "design": {"substrate": "TbPO4", "film": "NaTmS2", "fit": 1}, "method": "One abrupt interface between two stoichiometric slabs in vacuum, at 0 K, with the film strained to the substrate. Indices are on the axes of each space group's standard setting. Each crystal was relaxed beforehand in r²SCAN+rVV10 in VASP. The learned potential PET-MAD ranked its faces and endings, and with D3 chose the arrangement, and but for magnetic metals and some other magnets set the film's thinning and inner displacements and each slab's far face, which DFT holds as they are. r²SCAN+rVV10 in our DFT code (PAW, 480 eV, dipole correction) relaxed up to 6 Å on each side of the interface, and the same atoms of each slab alone, for up to three pairs of endings. The values are those of the pair with the highest work of separation less the cost of its two cuts, which is the potential's less what the bare slabs gain in DFT. Band edges are those of the unstrained bulk crystals in HSE06, plus any spin–orbit shift from r²SCAN in VASP, lined up by the atoms' potentials in each slab's middle, and followed to the interface along any field there.", "check_against_measurements": {"summary": "The valence offsets were compared with published measurements on 103 pairs, whatever face was measured, and the conduction offsets on 40, many of them derived from measured gaps. They were 0.91 and 0.93 eV off (root mean square). Half of the valence offsets were within 0.38 eV, but 19 missed by over 1 eV, and the worst by 3.9 eV. Sorted afterwards, those with a face that is said to be made neutral by a partly filled plane, or with a warning of a field, did no better than predicting no change, and those with a gap of over 6 eV were about 1.2 eV off. The work and the dipole are unchecked. About a fifth of the library was added after this comparison: most of its magnets, ordered alloys and semimetals, every crystal of over 24 atoms, and those with Pr, Nd or a noble gas.", "properties": {"valence offset": {"bar": "missed, with a mean error in a change of 0.92 eV, against a bar of 0.35 and 1.76 for predicting no change", "least_change_taken_as_resolved": "0.95 eV"}, "conduction offset": {"bar": "missed, with a mean error in a change of 0.70 eV, against a bar of 0.35 and 1.42 for predicting no change", "least_change_taken_as_resolved": "0.95 eV"}}}, "known_limit": "Where our DFT code holds a lanthanide's 4f shell in the core, it uses pslibrary's PAW files with an added f projector. That projector was set by agreement with VASP, so a repeat in VASP isn't wholly independent.", "warnings": ["The 4f electrons of Tb and Tm are held in the core, as for a trivalent atom, by pslibrary's PAW files with an added f projector that was set by agreement with VASP.", "Nothing tests how far the two crystals would react in time, or whether this interface could be grown. Other faces, endings or oxygen contents can give very different values."], "caution": "Some of these results are doubtful; see the notes after them.", "substrate": {"formula": "TbPO4", "space_group": "I4_1/amd", "lattice_lengths_A": [6.882, 6.882, 6.04], "face": "(100)", "cells_in_the_ending": 1, "outer_planes_before_relaxing": "O₂, Tb₂P₂O₄ at 1.2 Å, O₂ at 2.4 Å", "on_the_relaxed_bare_face": "each element's outermost atom lies at a depth of 0.0 Å for O, 1.1 Å for P and 1.2 Å for Tb", "hse06_gap_eV": 7.91, "r2scan_rvv10_gap_without_spin_orbit_coupling_eV": 6.7, "spin_orbit_coupling_included": true, "bare_ionisation_energy_eV": 8.77, "bare_electron_affinity_eV": 0.87}, "film": {"formula": "NaTmS2", "space_group": "R-3m", "lattice_lengths_A": [3.896, 3.896, 19.649], "face": "(0001)", "cells_in_the_ending": 2, "outer_planes_before_relaxing": "Na, S₂ at 1.8 Å", "on_the_relaxed_bare_face": "each element's outermost atom lies at a depth of 0.0 Å for Na, 1.3 Å for S and 2.8 Å for Tm", "note": "The lattice lengths are the unstrained crystal's, and the bare levels the strained film's.", "hse06_gap_eV": 3.17, "r2scan_rvv10_gap_without_spin_orbit_coupling_eV": 2.67, "spin_orbit_coupling_included": true, "bare_ionisation_energy_eV": 3.9, "bare_electron_affinity_eV": 0.73}, "fit": "6 cells of NaTmS₂(0001) on 2 of TbPO₄(100), with [1-100] along [010], in 83.1 Å² and 216 atoms; the film is strained by +3.4% and +2.0% in the plane and −2.2% along its normal", "values": {"valence_offset_eV": 4.24, "conduction_offset_eV": -0.5, "work_of_separation_J_per_m2": 0.36, "shortest_distance_across_A": 2.32, "interface_dipole_eV": -0.63, "alignment": "straddling (type I), with the lower conduction edge in NaTmS₂ and the higher valence edge in NaTmS₂"}, "standard_errors": {}, "definitions": {"valence_offset_eV": "The film's valence edge less the substrate's.", "conduction_offset_eV": "The film's conduction edge less the substrate's.", "work_of_separation_J_per_m2": "The energy to part the interface into two relaxed slabs, with the film still strained.", "shortest_distance_across_A": "The shortest distance between an atom of the substrate and one of the film.", "interface_dipole_eV": "How far joining raises the film's levels against the substrate's, from where a common vacuum level puts them."}, "search": ["the learned potential PET-MAD, with D3's dispersion, relaxed 32 placings, and has a work of separation of 0.51 J/m² for this one", "TbPO₄ ends, before relaxing and in one cell of its face, in O₂, Tb₂P₂O₄ at 1.2 Å, O₂ at 2.4 Å", "NaTmS₂(0001) is made neutral by a partly filled outer plane, and ends, before relaxing and in 2 cells of its face, in Na, S₂ at 1.8 Å", "the potential has no spin, and was given Y in place of Tb and Y in place of Tm"], "other_endings": [], "bonding": "shortest distance across 2.32 Å (Na–O, the film's atom first); contacts within 1.17 times their covalent radii and 0.7 Å of both atoms' shortest: Na–O 4.8 per nm² at 2.32–2.45 Å, Na–Tb 1.2 per nm² at 3.48 Å", "structure": {"cell_A": [[0.0, 6.882, 0.0], [-12.08, 0.0, 0.0], [0.0, 0.0, 53.76]], "symbols": "O O Tb Tb P P O O O O O O O O Tb Tb P P O O O O O O O O Tb Tb P P O O O O O O O O Tb Tb P P O O O O O O O O Tb Tb P P O O O O O O O O Tb Tb P P O O O O O O O O Tb Tb P P O O O O O O O O Tb Tb P P O O O O O O O O Tb Tb P P O O O O O O O O Tb Tb P P O O O O O O O O Tb Tb P P O O O O O O O O Tb Tb P P O O O O O O Na S S Tm Tm S S Na Na S S Tm Tm S S Na Na S S Tm Tm S S Na Na S S Tm Tm S S Na Na S S Tm Tm S S Na Na S S Tm Tm S S Na Na S S Tm Tm S S Na Na S S Tm Tm S S Na Na S S Tm Tm S S Na", "substrate_atoms": 144, "positions_from_the_learned_potential_A": [[-0.99, 3.44, 6.98], [-0.52, 6.88, 6.98], [-4.63, 6.88, 8.22], [-2.92, 3.44, 8.22], [-6.02, 3.44, 8.1], [-1.53, 6.88, 8.1], [-5.01, 2.25, 8.09], [-2.54, 1.19, 8.09], [-5.02, 4.63, 8.09], [-2.54, 5.69, 8.09], [-0.64, 6.88, 9.39], [-0.87, 3.44, 9.39], [-4.0, 6.88, 10.4], [-3.55, 3.44, 10.4], [-1.49, 3.44, 11.6], [-6.06, 0.0, 11.6], [-3.03, 6.88, 11.6], [-4.52, 3.44, 11.6], [-2.07, 5.68, 11.6], [-5.48, 4.65, 11.6], [-2.07, 1.21, 11.6], [-5.48, 2.23, 11.6], [-3.57, 3.44, 12.81], [-3.98, 6.88, 12.81], [-0.96, 3.44, 13.84], [-0.55, 0.0, 13.84], [-4.53, 0.0, 15.04], [-3.02, 3.44, 15.04], [-6.04, 3.44, 15.04], [-1.51, 0.0, 15.04], [-5.08, 2.24, 15.04], [-2.47, 1.2, 15.04], [-5.08, 4.65, 15.04], [-2.47, 5.68, 15.04], [-0.55, 0.0, 16.25], [-0.96, 3.44, 16.25], [-3.98, 0.0, 17.28], [-3.57, 3.44, 17.28], [-1.51, 3.44, 18.48], [-6.04, 0.0, 18.48], [-3.02, 0.0, 18.48], [-4.53, 3.44, 18.48], [-2.06, 5.68, 18.48], [-5.49, 4.65, 18.48], [-2.06, 1.2, 18.48], [-5.49, 2.24, 18.48], [-3.57, 3.44, 19.69], [-3.98, 6.88, 19.69], [-0.96, 3.44, 20.72], [-0.55, 0.0, 20.72], [-4.51, 0.0, 21.88], [-3.03, 3.44, 21.88], [-6.05, 3.44, 21.92], [-1.5, 6.88, 21.92], [-5.09, 2.24, 21.93], [-2.45, 1.21, 21.93], [-5.09, 4.65, 21.94], [-2.46, 5.67, 21.93], [-0.53, 6.88, 23.13], [-0.97, 3.43, 23.14], [-3.88, 0.02, 24.12], [-3.64, 3.44, 24.11], [-1.61, 3.46, 25.28], [-5.95, 6.85, 25.27], [-2.99, 0.02, 25.4], [-4.56, 3.43, 25.36], [-2.02, 5.69, 25.42], [-5.54, 4.63, 25.39], [-1.96, 1.19, 25.47], [-5.56, 2.24, 25.4], [-3.58, 3.39, 26.51], [-4.01, 0.07, 26.51], [-7.03, 3.44, 6.98], [-6.56, 6.88, 6.98], [-10.67, 6.88, 8.22], [-8.96, 3.44, 8.22], [-12.06, 3.44, 8.1], [-7.57, 6.88, 8.1], [-11.05, 2.25, 8.09], [-8.58, 1.19, 8.09], [-11.06, 4.63, 8.09], [-8.58, 5.69, 8.09], [-6.68, 6.88, 9.39], [-6.91, 3.44, 9.39], [-10.04, 6.88, 10.4], [-9.59, 3.44, 10.4], [-7.53, 3.44, 11.6], [-0.02, 0.0, 11.6], [-9.07, 6.88, 11.6], [-10.56, 3.44, 11.6], [-8.11, 5.68, 11.6], [-11.52, 4.65, 11.6], [-8.11, 1.21, 11.6], [-11.52, 2.23, 11.6], [-9.61, 3.44, 12.81], [-10.02, 6.88, 12.81], [-7.0, 3.44, 13.84], [-6.59, 0.0, 13.84], [-10.57, 0.0, 15.04], [-9.06, 3.44, 15.04], [0.0, 3.44, 15.04], [-7.55, 0.0, 15.04], [-11.12, 2.24, 15.04], [-8.51, 1.2, 15.04], [-11.12, 4.65, 15.04], [-8.51, 5.68, 15.04], [-6.59, 0.0, 16.25], [-7.0, 3.44, 16.25], [-10.02, 0.0, 17.28], [-9.61, 3.44, 17.28], [-7.55, 3.44, 18.48], [0.0, 0.0, 18.48], [-9.06, 0.0, 18.48], [-10.57, 3.44, 18.48], [-8.1, 5.68, 18.48], [-11.53, 4.65, 18.48], [-8.1, 1.2, 18.48], [-11.53, 2.24, 18.48], [-9.61, 3.44, 19.69], [-10.02, 6.88, 19.69], [-7.0, 3.44, 20.72], [-6.59, 0.0, 20.72], [-10.55, 6.88, 21.88], [-9.08, 3.44, 21.9], [-0.0, 3.44, 21.92], [-7.55, 6.88, 21.92], [-11.13, 2.23, 21.92], [-8.5, 1.2, 21.93], [-11.13, 4.64, 21.94], [-8.5, 5.67, 21.94], [-6.58, 0.0, 23.13], [-7.02, 3.44, 23.13], [-9.94, 0.01, 24.14], [-9.72, 3.37, 24.17], [-7.63, 3.45, 25.3], [-11.99, 6.82, 25.29], [-9.04, 6.87, 25.41], [-10.59, 3.4, 25.46], [-8.05, 5.68, 25.41], [-11.57, 4.6, 25.48], [-8.02, 1.17, 25.51], [-11.63, 2.23, 25.58], [-9.55, 3.38, 26.56], [-10.04, 0.03, 26.55], [-0.53, 1.74, 46.78], [-0.53, 3.99, 45.38], [-10.59, 0.59, 45.44], [-0.53, 6.28, 43.95], [-10.6, 2.89, 43.88], [-0.53, 1.7, 42.42], [-10.59, 5.2, 42.42], [-10.59, 0.58, 40.65], [-0.53, 4.02, 40.65], [-10.59, 2.87, 38.89], [-0.53, 6.31, 38.89], [-10.59, 5.17, 37.45], [-0.53, 1.73, 37.45], [-10.59, 0.59, 36.01], [-0.53, 4.03, 36.01], [-0.53, 6.32, 34.25], [-10.59, 2.87, 34.25], [-0.55, 1.73, 32.56], [-10.58, 5.15, 32.58], [-0.52, 4.07, 31.05], [-10.59, 0.56, 31.1], [-0.5, 6.34, 29.51], [-10.61, 2.88, 29.67], [-0.4, 1.77, 28.22], [-4.56, 1.74, 46.78], [-4.55, 3.99, 45.38], [-2.54, 0.59, 45.44], [-4.56, 6.28, 43.95], [-2.54, 2.89, 43.88], [-4.56, 1.7, 42.42], [-2.54, 5.2, 42.42], [-2.54, 0.58, 40.65], [-4.55, 4.02, 40.65], [-2.54, 2.87, 38.89], [-4.55, 6.31, 38.89], [-2.54, 5.17, 37.45], [-4.55, 1.73, 37.45], [-2.54, 0.59, 36.01], [-4.55, 4.03, 36.01], [-4.55, 6.32, 34.25], [-2.54, 2.87, 34.25], [-4.55, 1.77, 32.5], [-2.56, 5.16, 32.52], [-4.57, 4.06, 30.92], [-2.55, 0.57, 31.02], [-4.58, 6.36, 29.58], [-2.46, 2.89, 29.54], [-4.39, 1.78, 28.04], [-8.58, 1.74, 46.78], [-8.58, 3.99, 45.38], [-6.57, 0.59, 45.44], [-8.58, 6.28, 43.95], [-6.57, 2.89, 43.88], [-8.58, 1.7, 42.42], [-6.57, 5.2, 42.42], [-6.57, 0.58, 40.65], [-8.58, 4.02, 40.65], [-6.57, 2.87, 38.89], [-8.58, 6.31, 38.89], [-6.57, 5.17, 37.45], [-8.58, 1.73, 37.45], [-6.57, 0.59, 36.01], [-8.58, 4.03, 36.01], [-8.58, 6.32, 34.25], [-6.57, 2.87, 34.25], [-8.56, 1.76, 32.56], [-6.54, 5.14, 32.51], [-8.56, 4.04, 30.99], [-6.57, 0.58, 31.01], [-8.59, 6.34, 29.63], [-6.61, 2.85, 29.39], [-8.92, 1.62, 28.03]], "relaxed_positions_A": [[-0.99, 3.44, 6.98], [-0.52, 6.88, 6.98], [-4.63, 6.88, 8.22], [-2.92, 3.44, 8.22], [-6.02, 3.44, 8.1], [-1.53, 6.88, 8.1], [-5.01, 2.25, 8.09], [-2.54, 1.19, 8.09], [-5.02, 4.63, 8.09], [-2.54, 5.69, 8.09], [-0.64, 6.88, 9.39], [-0.87, 3.44, 9.39], [-4.0, 6.88, 10.4], [-3.55, 3.44, 10.4], [-1.49, 3.44, 11.6], [-6.06, 0.0, 11.6], [-3.03, 6.88, 11.6], [-4.52, 3.44, 11.6], [-2.07, 5.68, 11.6], [-5.48, 4.65, 11.6], [-2.07, 1.21, 11.6], [-5.48, 2.23, 11.6], [-3.57, 3.44, 12.81], [-3.98, 6.88, 12.81], [-0.96, 3.44, 13.84], [-0.55, 0.0, 13.84], [-4.53, 0.0, 15.04], [-3.02, 3.44, 15.04], [-6.04, 3.44, 15.04], [-1.51, 0.0, 15.04], [-5.08, 2.24, 15.04], [-2.47, 1.2, 15.04], [-5.08, 4.65, 15.04], [-2.47, 5.68, 15.04], [-0.55, 0.0, 16.25], [-0.96, 3.44, 16.25], [-3.98, 0.0, 17.28], [-3.57, 3.44, 17.28], [-1.51, 3.44, 18.48], [-6.04, 0.0, 18.48], [-3.02, 0.0, 18.48], [-4.53, 3.44, 18.48], [-2.06, 5.68, 18.48], [-5.49, 4.65, 18.48], [-2.06, 1.2, 18.48], [-5.49, 2.24, 18.48], [-3.57, 3.44, 19.69], [-3.98, 6.88, 19.69], [-0.96, 3.44, 20.72], [-0.55, 0.0, 20.72], [-4.52, 0.0, 21.92], [-3.03, 3.44, 21.92], [-6.05, 3.44, 21.94], [-1.5, 6.88, 21.94], [-5.1, 2.24, 21.93], [-2.45, 1.21, 21.93], [-5.1, 4.65, 21.93], [-2.46, 5.67, 21.93], [-0.53, 6.88, 23.14], [-0.97, 3.43, 23.14], [-3.89, 0.02, 24.12], [-3.64, 3.45, 24.12], [-1.61, 3.47, 25.35], [-5.97, 6.87, 25.33], [-3.0, 0.03, 25.4], [-4.56, 3.44, 25.37], [-2.03, 5.7, 25.42], [-5.54, 4.64, 25.38], [-1.97, 1.2, 25.44], [-5.56, 2.25, 25.39], [-3.59, 3.4, 26.52], [-4.0, 0.09, 26.52], [-7.03, 3.44, 6.98], [-6.56, 6.88, 6.98], [-10.67, 6.88, 8.22], [-8.96, 3.44, 8.22], [-12.06, 3.44, 8.1], [-7.57, 6.88, 8.1], [-11.05, 2.25, 8.09], [-8.58, 1.19, 8.09], [-11.06, 4.63, 8.09], [-8.58, 5.69, 8.09], [-6.68, 6.88, 9.39], [-6.91, 3.44, 9.39], [-10.04, 6.88, 10.4], [-9.59, 3.44, 10.4], [-7.53, 3.44, 11.6], [-0.02, 0.0, 11.6], [-9.07, 6.88, 11.6], [-10.56, 3.44, 11.6], [-8.11, 5.68, 11.6], [-11.52, 4.65, 11.6], [-8.11, 1.21, 11.6], [-11.52, 2.23, 11.6], [-9.61, 3.44, 12.81], [-10.02, 6.88, 12.81], [-7.0, 3.44, 13.84], [-6.59, 0.0, 13.84], [-10.57, 0.0, 15.04], [-9.06, 3.44, 15.04], [0.0, 3.44, 15.04], [-7.55, 0.0, 15.04], [-11.12, 2.24, 15.04], [-8.51, 1.2, 15.04], [-11.12, 4.65, 15.04], [-8.51, 5.68, 15.04], [-6.59, 0.0, 16.25], [-7.0, 3.44, 16.25], [-10.02, 0.0, 17.28], [-9.61, 3.44, 17.28], [-7.55, 3.44, 18.48], [0.0, 0.0, 18.48], [-9.06, 0.0, 18.48], [-10.57, 3.44, 18.48], [-8.1, 5.68, 18.48], [-11.53, 4.65, 18.48], [-8.1, 1.2, 18.48], [-11.53, 2.24, 18.48], [-9.61, 3.44, 19.69], [-10.02, 6.88, 19.69], [-7.0, 3.44, 20.72], [-6.59, 0.0, 20.72], [-10.56, 6.88, 21.93], [-9.08, 3.44, 21.94], [-0.01, 3.44, 21.94], [-7.54, 6.88, 21.93], [-11.14, 2.23, 21.93], [-8.5, 1.21, 21.93], [-11.13, 4.64, 21.94], [-8.5, 5.67, 21.93], [-6.58, 0.0, 23.14], [-7.03, 3.44, 23.14], [-9.95, 0.02, 24.15], [-9.71, 3.37, 24.18], [-7.61, 3.46, 25.38], [-12.0, 6.84, 25.36], [-9.04, 6.89, 25.42], [-10.59, 3.41, 25.47], [-8.06, 5.69, 25.4], [-11.57, 4.61, 25.46], [-8.03, 1.19, 25.48], [-11.62, 2.24, 25.57], [-9.56, 3.39, 26.58], [-10.03, 0.06, 26.56], [-0.51, 1.74, 46.7], [-0.51, 4.0, 45.3], [-10.57, 0.6, 45.36], [-0.51, 6.29, 43.87], [-10.58, 2.9, 43.8], [-0.51, 1.71, 42.34], [-10.57, 5.2, 42.34], [-10.57, 0.59, 40.57], [-0.51, 4.03, 40.57], [-10.57, 2.88, 38.81], [-0.51, 6.32, 38.81], [-10.57, 5.18, 37.37], [-0.51, 1.73, 37.37], [-10.57, 0.59, 35.93], [-0.51, 4.03, 35.93], [-0.51, 6.32, 34.17], [-10.57, 2.88, 34.17], [-0.52, 1.72, 32.42], [-10.56, 5.16, 32.43], [-0.5, 4.07, 30.99], [-10.55, 0.56, 31.02], [-0.49, 6.32, 29.45], [-10.59, 2.89, 29.63], [-0.4, 1.78, 28.29], [-4.53, 1.74, 46.7], [-4.53, 4.0, 45.3], [-2.52, 0.6, 45.36], [-4.53, 6.29, 43.87], [-2.52, 2.9, 43.8], [-4.53, 1.71, 42.34], [-2.52, 5.2, 42.34], [-2.52, 0.59, 40.57], [-4.53, 4.03, 40.57], [-2.52, 2.88, 38.81], [-4.53, 6.32, 38.81], [-2.52, 5.18, 37.37], [-4.53, 1.73, 37.37], [-2.52, 0.59, 35.93], [-4.53, 4.03, 35.93], [-4.53, 6.32, 34.17], [-2.52, 2.88, 34.17], [-4.55, 1.78, 32.35], [-2.54, 5.17, 32.39], [-4.54, 4.07, 30.87], [-2.53, 0.57, 30.96], [-4.54, 6.35, 29.54], [-2.44, 2.9, 29.52], [-4.35, 1.77, 28.08], [-8.56, 1.74, 46.7], [-8.56, 4.0, 45.3], [-6.55, 0.6, 45.36], [-8.56, 6.29, 43.87], [-6.55, 2.9, 43.8], [-8.56, 1.71, 42.34], [-6.55, 5.2, 42.34], [-6.55, 0.59, 40.57], [-8.56, 4.03, 40.57], [-6.55, 2.88, 38.81], [-8.56, 6.32, 38.81], [-6.55, 5.18, 37.37], [-8.56, 1.73, 37.37], [-6.55, 0.59, 35.93], [-8.56, 4.03, 35.93], [-8.56, 6.32, 34.17], [-6.55, 2.88, 34.17], [-8.53, 1.76, 32.4], [-6.53, 5.15, 32.37], [-8.54, 4.06, 30.91], [-6.55, 0.57, 30.91], [-8.56, 6.33, 29.55], [-6.6, 2.86, 29.28], [-8.9, 1.63, 28.06]], "largest_force_eV_per_A": 0.065}, "notes_on_the_results": {"warnings": ["In the slab of NaTmS₂, the elements' potentials have shifted from the bulk's by amounts that differ by 0.28 eV, and their mean places its edges.", "NaTmS₂'s bare levels, and so the dipole, are those of its partly filled plane, and may be far from a real surface's. So may the line-up, where the crystals hardly bond."]}, "run_times": ["structure search with the learned potential PET-MAD and D3 (216 atoms): 446 s on 16 vCPUs (Intel Xeon).", "r²SCAN+rVV10 potentials and edges of a bulk crystal in our DFT code, 2 runs (4 to 12 atoms): 5 to 8 s each on 16 vCPUs (AMD EPYC, Intel Xeon).", "HSE06 band edges of a bulk crystal in our DFT code, 2 runs (4 to 12 atoms): 19 to 36 s each on 16 vCPUs (AMD EPYC).", "r²SCAN+rVV10 relaxation of a slab in our DFT code, 3 runs (72 to 216 atoms): 94 to 832 s each on 16 vCPUs (Intel Xeon).", "r²SCAN+rVV10 single point of a slab in our DFT code, 3 runs (72 to 216 atoms): 91 to 198 s each on 16 vCPUs (Intel Xeon)."]}